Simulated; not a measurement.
{"series": "Paramagnetic pairs with Sc on a site of Si in 4H-SiC, at the charge -1", "what_changes": "its partner (a small v is a vacancy)", "about": "These values are gathered from the members' own records, and the series may have further members that aren't given here. A pair of members is compared in the methods that have both. The methods disagree on it if two put it in opposite orders, each by more than any stated margin, and it's otherwise too close to tell if one is within that margin. Signs are counted likewise. A percentage is null where the mean size is within the margin. Agreement between methods doesn't show that they're right.", "quantities": [{"quantity": "the principal hyperfine coupling of ¹³C, for the shell and along the axis where it's largest in HSE06, in MHz", "methods_and_checks": ["These are calculated by DFT in VASP, in HSE06, a dielectric-dependent PBE0, r²SCAN and PBEsol, all at HSE06's static structure, with no spin–orbit coupling. Even in the hybrids, a small isotropic part can be off by tens of per cent or more for that reason, as each record's tests on radicals show. Each cell has one k-point. For the same spin density a coupling goes as 1/S. Against measured couplings, HSE06's median error in size was 7% for nuclei other than transition-metal guests' own, which passed our check, and 39% for those, which missed it: d³ and d⁵ ions were too small, and the d⁷ and d⁸ ions of Co, Ni and Cu too large."], "members": [{"member": "Al_Si, S = 1/2", "note": "on the hexagonal site of Si and the quasi-cubic site of Si", "HSE06": 168.0, "DD-PBE0": 154.0, "r²SCAN": 206.0, "PBEsol": 119.0}, {"member": "B_C, S = 1/2", "note": "on the hexagonal site of C and the quasi-cubic site of Si", "HSE06": 34.1, "DD-PBE0": 32.6, "r²SCAN": 36.6, "PBEsol": 29.3}, {"member": "B_Si, S = 1/2", "note": "on the hexagonal site of Si and the quasi-cubic site of Si", "HSE06": 191.0, "DD-PBE0": 177.0, "r²SCAN": 235.0, "PBEsol": 144.0}, {"member": "Cl_C, S = 1/2", "note": "on the hexagonal site of C and the quasi-cubic site of Si. In PBEsol this coupling differs between the one k-point and a mesh by 22% of the larger.", "HSE06": 35.1, "DD-PBE0": 34.6, "r²SCAN": 38.6, "PBEsol": 32.8}, {"member": "F_C, S = 1/2", "note": "on the hexagonal site of Si and the quasi-cubic site of C", "HSE06": 48.7, "DD-PBE0": 46.7, "r²SCAN": 52.7, "PBEsol": 41.6}, {"member": "F_i, S = 1/2", "note": "on the quasi-cubic site of Si; never the lowest charge", "HSE06": 174.0, "DD-PBE0": 159.0, "r²SCAN": 214.0, "PBEsol": 121.0}, {"member": "Ga_Si, S = 1/2", "note": "on the hexagonal site of Si and the quasi-cubic site of Si", "HSE06": 162.0, "DD-PBE0": 145.0, "r²SCAN": 194.0, "PBEsol": 110.0}, {"member": "Mg_Si, S = 1", "note": "on the hexagonal site of Si and the quasi-cubic site of Si; another state is close", "HSE06": 78.7, "DD-PBE0": 71.9, "r²SCAN": 98.3, "PBEsol": 56.5}, {"member": "Sc_Si, S = 1/2", "note": "on the quasi-cubic site of Si and the quasi-cubic site of Si", "HSE06": 148.0, "DD-PBE0": 131.0, "r²SCAN": 181.0, "PBEsol": 77.4}, {"member": "V_Si, S = 1/2", "note": "on the quasi-cubic site of Si and the quasi-cubic site of Si", "HSE06": -33.7, "DD-PBE0": -30.4, "r²SCAN": -32.6, "PBEsol": -26.1}], "agreement": {"margin": 1.0, "all methods": {"on_each_member's_sign": {"agree": 10, "disagree": 0}, "on_each_pair's_order": {"agree": 44, "disagree": 0, "too_close_to_tell": 1}}, "DD-PBE0 against HSE06": {"on_each_member's_sign": {"agree": 10, "disagree": 0}, "on_each_pair's_order": {"agree": 44, "disagree": 0, "too_close_to_tell": 1}, "mean_difference": -8.45, "mean_absolute_difference_as_percent_of_the_mean_size": 8.5, "mean_absolute_difference_in_changes_between_members_as_percent_of_their_mean_size": 10.0}, "r²SCAN against HSE06": {"on_each_member's_sign": {"agree": 10, "disagree": 0}, "on_each_pair's_order": {"agree": 44, "disagree": 0, "too_close_to_tell": 1}, "mean_difference": 21.8, "mean_absolute_difference_as_percent_of_the_mean_size": 20.3, "mean_absolute_difference_in_changes_between_members_as_percent_of_their_mean_size": 22.6}, "PBEsol against HSE06": {"on_each_member's_sign": {"agree": 10, "disagree": 0}, "on_each_pair's_order": {"agree": 44, "disagree": 0, "too_close_to_tell": 1}, "mean_difference": -30.0, "mean_absolute_difference_as_percent_of_the_mean_size": 29.4, "mean_absolute_difference_in_changes_between_members_as_percent_of_their_mean_size": 35.5}}}, {"quantity": "the principal hyperfine coupling of ²⁹Si, for the shell and along the axis where it's largest in HSE06, in MHz", "methods_and_checks": ["These are calculated by DFT in VASP, in HSE06, a dielectric-dependent PBE0, r²SCAN and PBEsol, all at HSE06's static structure, with no spin–orbit coupling. Even in the hybrids, a small isotropic part can be off by tens of per cent or more for that reason, as each record's tests on radicals show. Each cell has one k-point. For the same spin density a coupling goes as 1/S. Against measured couplings, HSE06's median error in size was 7% for nuclei other than transition-metal guests' own, which passed our check, and 39% for those, which missed it: d³ and d⁵ ions were too small, and the d⁷ and d⁸ ions of Co, Ni and Cu too large."], "members": [{"member": "Al_Si, S = 1/2", "note": "on the hexagonal site of Si and the quasi-cubic site of Si", "HSE06": 30.7, "DD-PBE0": 27.0, "r²SCAN": 28.3, "PBEsol": 18.5}, {"member": "B_C, S = 1/2", "note": "on the hexagonal site of C and the quasi-cubic site of Si", "HSE06": 34.0, "DD-PBE0": 31.2, "r²SCAN": 34.3, "PBEsol": 24.1}, {"member": "B_Si, S = 1/2", "note": "on the hexagonal site of Si and the quasi-cubic site of Si", "HSE06": 30.9, "DD-PBE0": 27.5, "r²SCAN": 29.2, "PBEsol": 19.2}, {"member": "Cl_C, S = 1/2", "note": "on the hexagonal site of C and the quasi-cubic site of Si", "HSE06": -190.0, "DD-PBE0": -175.0, "r²SCAN": -204.0, "PBEsol": -147.0}, {"member": "F_C, S = 1/2", "note": "on the hexagonal site of Si and the quasi-cubic site of C", "HSE06": -302.0, "DD-PBE0": -285.0, "r²SCAN": -315.0, "PBEsol": -250.0}, {"member": "F_i, S = 1/2", "note": "on the quasi-cubic site of Si; never the lowest charge", "HSE06": 33.0, "DD-PBE0": 28.9, "r²SCAN": 28.8, "PBEsol": 19.2}, {"member": "Ga_Si, S = 1/2", "note": "on the hexagonal site of Si and the quasi-cubic site of Si", "HSE06": 29.4, "DD-PBE0": 25.3, "r²SCAN": 26.5, "PBEsol": 17.0}, {"member": "Mg_Si, S = 1", "note": "on the hexagonal site of Si and the quasi-cubic site of Si; another state is close. In PBEsol this coupling differs between the one k-point and a mesh by 10% of the larger.", "HSE06": 16.1, "DD-PBE0": 14.0, "r²SCAN": 14.4, "PBEsol": 9.67}, {"member": "Sc_Si, S = 1/2", "note": "on the quasi-cubic site of Si and the quasi-cubic site of Si", "HSE06": 30.2, "DD-PBE0": 25.9, "r²SCAN": 26.5, "PBEsol": 13.5}, {"member": "V_Si, S = 1/2", "note": "on the quasi-cubic site of Si and the quasi-cubic site of Si", "HSE06": -35.8, "DD-PBE0": -39.3, "r²SCAN": -44.1, "PBEsol": -49.3}], "agreement": {"margin": 1.0, "all methods": {"on_each_member's_sign": {"agree": 10, "disagree": 0}, "on_each_pair's_order": {"agree": 38, "disagree": 0, "too_close_to_tell": 7}}, "DD-PBE0 against HSE06": {"on_each_member's_sign": {"agree": 10, "disagree": 0}, "on_each_pair's_order": {"agree": 40, "disagree": 0, "too_close_to_tell": 5}, "mean_difference": 0.4, "mean_absolute_difference_as_percent_of_the_mean_size": 8.2, "mean_absolute_difference_in_changes_between_members_as_percent_of_their_mean_size": 6.8}, "r²SCAN against HSE06": {"on_each_member's_sign": {"agree": 10, "disagree": 0}, "on_each_pair's_order": {"agree": 38, "disagree": 0, "too_close_to_tell": 7}, "mean_difference": -5.16, "mean_absolute_difference_as_percent_of_the_mean_size": 7.1, "mean_absolute_difference_in_changes_between_members_as_percent_of_their_mean_size": 5.0}, "PBEsol against HSE06": {"on_each_member's_sign": {"agree": 10, "disagree": 0}, "on_each_pair's_order": {"agree": 38, "disagree": 0, "too_close_to_tell": 7}, "mean_difference": -0.163, "mean_absolute_difference_as_percent_of_the_mean_size": 26.2, "mean_absolute_difference_in_changes_between_members_as_percent_of_their_mean_size": 21.3}}}]}